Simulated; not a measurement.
{"title": "Ordered monolayers of R–C≡CH (R = phenyl) on bare Ir(111)", "method": "Plane-wave PAW DFT in VASP 6.6.1, at 0 K with no vibrations. rev-vdW-DF2 relaxed the structures, and r²SCAN+rVV10, optB88-vdW and BEEF-vdW are single points on those. The three vdW-DFs use VASP's recommended PAW datasets at 500 eV, and r²SCAN+rVV10 harder ones at 600 eV. The single points have real-space projectors, a dipole correction and on a metal a finer mesh of k-points than the relaxations. Smearing is Gaussian, of 0.15 eV on a metal and otherwise 0.03, and energies are extrapolated to none. At each density, rigid molecules with extended chains were packed from random starts, the learned potential PET-MAD-S with D3 relaxed and varied the best of those, and DFT relaxed the lowest few. The free molecule is the lowest of up to four conformers, with its chain extended. A further search started with a ring lying flat on the face, and kept only layers whose every molecule is bound to it.", "known_errors": "This kind of calculation missed our marks against measured monolayers, each of which was compared at its measured density, or else at the one with the lowest energy per molecule. For 33 layers the change of work function was off by 0.5 to 0.6 eV (69 to 87%, by the functional), mostly too negative, which is about as poor as guessing one value. Only 8 of those were measured from a clean face, and there rev-vdW-DF2 was off by 0.4 eV (56%). The tilts of 22 were off by 23° (109%), mostly too large. The thicknesses of 13 were off by 18%, and the densities of 18 by 19%, both mostly too small. The energies are unchecked. A second, harder search of 55 random layers found a packing over 0.1 eV lower for 3 of them, by up to 0.3 eV (16%). It moved their changes of work function, which depend strongly on the packing, by about 0.14 eV (12%) on average, and by up to 1.6 eV. Finer k-points moved 16 layers' energies by at most 0.02 eV (0.3% on average). The layer is a perfect crystal with at most three molecules in its cell, on a flat face. So small a cell can space the heads unevenly, which overstates a layer's crowding. A real layer has disordered chains, domains and pinholes, and may rebuild the face, as thiolates do on Cu, Ag and Au by binding adatoms. The search started from the stated form of the head, with acidic protons free to move, so another form may be lower. No barrier to forming the layer, or to its falling apart, was calculated. The energies leave out the entropy that a gas loses on binding, and any solvent, so they don't by themselves say which density forms. ", "face": {"name": "bare Ir(111)", "made": "The slab was cut from the bulk crystal, with 4 atomic layers. The lowest 2 are held at the bulk's places. It keeps the lattice constants of r²SCAN+rVV10, and was relaxed again in each layer's own cell."}, "molecule": {"formula": "C₈H₆", "smiles": "C#Cc1ccccc1", "R": "phenyl"}, "equation": "R–C≡CH → RCC* + ½ H₂", "notation": "* marks what is on the face, and a negative energy is downhill from the clean face and the gas. A tilt is from the face's normal, and the thickness runs from the clean face's highest atom to each molecule's highest, both other than H, and is averaged over the cell's molecules. The change of work function is that of the vacuum level over the face, against that under the slab.", "layers": [{"molecules_per_nm²": 5.24, "area_per_molecule_Å²": 19.1, "molecules_in_the_cell": 2, "k_points": "5×9", "energy_of_the_equation_per_molecule_eV": {"rev-vdW-DF2": -1.8, "r²SCAN+rVV10": -2.09, "optB88-vdW": -1.76}, "energy_per_area_in_rev-vdW-DF2_eV_per_nm²": -9.5, "change_of_work_function_eV": {"rev-vdW-DF2": -2.56, "r²SCAN+rVV10": -2.6, "optB88-vdW": -2.51, "BEEF-vdW": -2.4}, "work_function_of_the_clean_slab_eV": {"rev-vdW-DF2": 5.78, "r²SCAN+rVV10": 5.63, "optB88-vdW": 5.77, "BEEF-vdW": 5.71}, "tilt_of_each_tail_degrees": [20, 10], "thickness_Å": 6.1, "each_molecule's_bonds_to_the_face_Å": ["C–Ir 1.98, C–Ir 2.05, C–Ir 2.09, C–Ir 2.17", "C–Ir 1.99, C–Ir 2.03, C–Ir 2.05, C–Ir 2.17"], "packings_relaxed_with_the_potential": 70, "DFT's_other_packings_above_it_eV_per_molecule": [0.04, 0.16]}, {"molecules_per_nm²": 4.49, "area_per_molecule_Å²": 22.3, "molecules_in_the_cell": 2, "k_points": "7×7", "energy_of_the_equation_per_molecule_eV": {"rev-vdW-DF2": -1.97, "r²SCAN+rVV10": -2.26, "optB88-vdW": -1.92}, "energy_per_area_in_rev-vdW-DF2_eV_per_nm²": -8.8, "change_of_work_function_eV": {"rev-vdW-DF2": -2.48, "r²SCAN+rVV10": -2.51, "optB88-vdW": -2.43, "BEEF-vdW": -2.32}, "work_function_of_the_clean_slab_eV": {"rev-vdW-DF2": 5.79, "r²SCAN+rVV10": 5.64, "optB88-vdW": 5.78, "BEEF-vdW": 5.72}, "tilt_of_each_tail_degrees": [27, 13], "thickness_Å": 6.0, "each_molecule's_bonds_to_the_face_Å": ["C–Ir 2.02, C–Ir 2.03, C–Ir 2.05, C–Ir 2.17", "C–Ir 2.00, C–Ir 2.02, C–Ir 2.03, C–Ir 2.18"], "packings_relaxed_with_the_potential": 59, "DFT's_other_packings_above_it_eV_per_molecule": [0.06, 0.09]}, {"molecules_per_nm²": 3.93, "area_per_molecule_Å²": 25.5, "molecules_in_the_cell": 2, "k_points": "5×8", "energy_of_the_equation_per_molecule_eV": {"rev-vdW-DF2": -2.06, "r²SCAN+rVV10": -2.35, "optB88-vdW": -2.01}, "energy_per_area_in_rev-vdW-DF2_eV_per_nm²": -8.1, "change_of_work_function_eV": {"rev-vdW-DF2": -2.32, "r²SCAN+rVV10": -2.37, "optB88-vdW": -2.27, "BEEF-vdW": -2.16}, "work_function_of_the_clean_slab_eV": {"rev-vdW-DF2": 5.79, "r²SCAN+rVV10": 5.64, "optB88-vdW": 5.77, "BEEF-vdW": 5.72}, "tilt_of_each_tail_degrees": [18, 23], "thickness_Å": 6.0, "each_molecule's_bonds_to_the_face_Å": ["C–Ir 2.01, C–Ir 2.01, C–Ir 2.02, C–Ir 2.19", "C–Ir 2.01, C–Ir 2.01, C–Ir 2.03, C–Ir 2.19"], "packings_relaxed_with_the_potential": 72, "DFT's_other_packings_above_it_eV_per_molecule": [0.01, 0.08]}], "between_the_densities": {"molecules_per_nm²_with_the_lowest_energy_per_molecule": {"rev-vdW-DF2": 3.93, "r²SCAN+rVV10": 3.93, "optB88-vdW": 3.93, "BEEF-vdW": 3.93}, "one_density_is_within_0.05_eV_of_the_lowest_in_every_method": true, "energy_of_each_added_molecule_eV": {"from 3.93 to 4.49 per nm²": {"rev-vdW-DF2": -1.3, "r²SCAN+rVV10": -1.6, "optB88-vdW": -1.2, "BEEF-vdW": 0.0}, "from 4.49 to 5.24 per nm²": {"rev-vdW-DF2": -0.8, "r²SCAN+rVV10": -1.1, "optB88-vdW": -0.8, "BEEF-vdW": 0.4}}, "note": "An added molecule's energy is a small difference between two layers, which magnifies their errors several times."}, "structure_of_one_layer": {"molecules_per_nm²": 4.49, "cell_Å": [[-5.422, -4.695, 0.0], [1.355, -7.043, 0.0], [0.0, 0.0, 36.0]], "atoms_Å": ["Ir 0.00 -3.13 1.00 held", "Ir -4.07 -8.61 3.21 held", "Ir -2.72 -9.39 5.44", "Ir -2.73 -3.11 7.61", "Ir 0.00 -7.83 1.00 held", "Ir 0.00 -1.57 3.21 held", "Ir -4.07 -7.04 5.41", "Ir -2.75 -7.94 7.81", "Ir -4.07 -5.48 1.00 held", "Ir -2.71 -6.26 3.21 held", "Ir -1.36 -7.05 5.43", "Ir 0.03 -7.93 7.73", "Ir -4.07 -10.17 1.00 held", "Ir -4.07 -3.91 3.21 held", "Ir -2.70 -4.70 5.42", "Ir -1.34 -5.40 7.85", "Ir -2.71 -3.13 1.00 held", "Ir -1.36 -3.91 3.21 held", "Ir -0.01 -4.70 5.42", "Ir -4.05 -10.19 7.68", "Ir -2.71 -7.83 1.00 held", "Ir -1.36 -8.61 3.21 held", "Ir -1.35 -2.34 5.43", "Ir -0.02 -3.13 7.61", "Ir -1.36 -5.48 1.00 held", "Ir 0.00 -6.26 3.21 held", "Ir 1.35 -7.04 5.42", "Ir -4.05 -5.47 7.64", "C -5.33 -10.91 9.06", "C -5.26 -12.12 9.69", "C -5.13 -12.77 10.95", "C -5.07 -14.18 11.04", "C -5.01 -14.80 12.28", "C -5.01 -14.04 13.45", "C -5.07 -12.64 13.37", "C -5.13 -12.01 12.14", "H -5.08 -14.78 10.12", "H -4.97 -15.89 12.34", "H -4.97 -14.53 14.43", "H -5.08 -12.04 14.29", "H -5.19 -10.92 12.07", "C -2.78 -6.15 9.04", "C -2.88 -7.32 9.74", "C -2.99 -7.70 11.10", "C -3.05 -6.68 12.08", "C -3.10 -7.00 13.43", "C -3.07 -8.34 13.83", "C -3.01 -9.36 12.87", "C -2.98 -9.05 11.51", "H -3.07 -5.64 11.75", "H -3.15 -6.20 14.18", "H -3.08 -8.59 14.89", "H -2.98 -10.40 13.19", "H -2.93 -9.84 10.75"]}, "run_times": ["rev-vdW-DF2 relaxation of a molecule in VASP, with the learned potential PET-MAD-S choosing the steps (14 atoms): 182 s on 32 vCPUs (AMD EPYC).", "single points of a molecule in VASP, in rev-vdW-DF2, optB88-vdW, BEEF-vdW (14 atoms): 249 s on 32 vCPUs (AMD EPYC).", "single points of a molecule in VASP, in r²SCAN+rVV10 (14 atoms): 200 s on 32 vCPUs (AMD EPYC).", "rev-vdW-DF2 relaxation of a molecule in VASP, with the learned potential PET-MAD-S choosing the steps (2 atoms): 160 s on 8 vCPUs (AMD EPYC).", "single points of a molecule in VASP, in rev-vdW-DF2, optB88-vdW, BEEF-vdW (2 atoms): 206 s on 8 vCPUs (AMD EPYC).", "single points of a molecule in VASP, in r²SCAN+rVV10 (2 atoms): 183 s on 8 vCPUs (AMD EPYC).", "search over packings with the learned potential PET-MAD-S and D3, 6 runs (50 to 58 atoms): 231 to 609 s each on 32 vCPUs (AMD EPYC, Intel Xeon).", "rev-vdW-DF2 relaxation in VASP, with the learned potential PET-MAD-S choosing the steps, 12 runs (24 to 50 atoms): 729 to 2,677 s each on 16 vCPUs (AMD EPYC, Intel Xeon).", "single points in VASP, in rev-vdW-DF2, optB88-vdW, BEEF-vdW, 8 runs (24 to 50 atoms): 1,682 to 3,299 s each on 16 vCPUs (AMD EPYC).", "single points in VASP, in r²SCAN+rVV10, 6 runs (24 to 58 atoms): 2,886 to 10,034 s each on 32 vCPUs (AMD EPYC, Intel Xeon).", "single points in VASP, in rev-vdW-DF2, with spin (50 atoms): 1,444 s on 16 vCPUs (AMD EPYC).", "rev-vdW-DF2 relaxation in VASP, with the learned potential PET-MAD-S choosing the steps, 6 runs (54 to 58 atoms): 968 to 2,011 s each on 32 vCPUs (AMD EPYC).", "single points in VASP, in rev-vdW-DF2, optB88-vdW, BEEF-vdW, 4 runs (54 to 58 atoms): 1,856 to 3,279 s each on 32 vCPUs (AMD EPYC, Intel Xeon).", "single points in VASP, in rev-vdW-DF2, with spin, 2 runs (54 to 58 atoms): 1,026 to 1,186 s each on 32 vCPUs (Intel Xeon)."]}